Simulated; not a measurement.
{"series": "Adsorption of Si2H6 on hydroxylated (0001) faces of semiconductors", "what_changes": "the compound", "about": "These values are gathered from the members' own records, and the series may have further members that aren't given here. A pair of members is compared in the methods that have both. The methods disagree on it if two put it in opposite orders, each by more than any stated margin, and it's otherwise too close to tell if one is within that margin. Signs are counted likewise. A percentage is null where the mean size is within the margin. Agreement between methods doesn't show that they're right.", "quantities": [{"quantity": "adsorption energy, in eV", "methods_and_checks": ["Plane-wave PAW DFT, with one adsorbate in a periodic slab's cell. A learned potential proposed the poses, r²SCAN+rVV10 relaxed the best, and the other functionals took its lowest structure, which they relaxed again on metals and left as it was elsewhere, so another form may be lower in them. Each value is for the lowest structure found in which the adsorbate stays whole, counted from the clean slab and the free adsorbate, and is negative for binding. A member that reacted in every start, or in effect in its lowest structure, is missing. Reactions weren't searched for and no barrier was calculated, so a member with no remark on a lower product may be only metastable too. Members can also differ in their cell, as each one's coverage shows, and unlike surfaces in their slab's thickness and in how fully they're ended."], "members": [{"member": "4H-SiC(0001), with one OH on each top Si atom", "note": "1.0 per nm²; no bond to the surface; its class is unchecked against measurements", "r²SCAN+rVV10": -0.29, "rev-vdW-DF2": -0.26, "RPBE-D3": -0.27, "HSE06-D3": -0.35, "ωB97M-V": -0.33}, {"member": "GaN(0001), with OH on three in four of the top Ga atoms and H₂O on the rest", "note": "1.0 per nm²; no bond to the surface; counted from a metastable form of the clean slab; its class is unchecked against measurements", "r²SCAN+rVV10": -0.32, "rev-vdW-DF2": -0.26, "RPBE-D3": -0.27, "HSE06-D3": -0.38, "ωB97M-V": -0.35}, {"member": "hydroxylated wurtzite ZnO(0001), with 5.6 bridging OH per nm²", "note": "0.9 per nm²; Si bonded to the surface's O at 1.69 Å, with 4 Zn–O bonds of the slab opened; the search also met a lower product of a reaction, at -1.74 eV in r²SCAN+rVV10; that product may have a partly filled band, so its energy may depend more than usual on the coverage; its class is unchecked against measurements; its own record has a doubt", "r²SCAN+rVV10": -0.94, "rev-vdW-DF2": -0.72, "RPBE-D3": -0.86, "HSE06-D3": -1.13, "ωB97M-V": -0.72}], "agreement": {"margin": 0.05, "all methods": {"on_each_member's_sign": {"agree": 3, "disagree": 0}, "on_each_pair's_order": {"agree": 2, "disagree": 0, "too_close_to_tell": 1}}, "rev-vdW-DF2 against r²SCAN+rVV10": {"on_each_member's_sign": {"agree": 3, "disagree": 0}, "on_each_pair's_order": {"agree": 2, "disagree": 0, "too_close_to_tell": 1}, "mean_difference": 0.103, "mean_absolute_difference_as_percent_of_the_mean_size": 20.0, "mean_absolute_difference_in_changes_between_members_as_percent_of_their_mean_size": 29.2}, "RPBE-D3 against r²SCAN+rVV10": {"on_each_member's_sign": {"agree": 3, "disagree": 0}, "on_each_pair's_order": {"agree": 2, "disagree": 0, "too_close_to_tell": 1}, "mean_difference": 0.05, "mean_absolute_difference_as_percent_of_the_mean_size": 9.7, "mean_absolute_difference_in_changes_between_members_as_percent_of_their_mean_size": 9.2}, "HSE06-D3 against r²SCAN+rVV10": {"on_each_member's_sign": {"agree": 3, "disagree": 0}, "on_each_pair's_order": {"agree": 2, "disagree": 0, "too_close_to_tell": 1}, "mean_difference": -0.103, "mean_absolute_difference_as_percent_of_the_mean_size": 20.0, "mean_absolute_difference_in_changes_between_members_as_percent_of_their_mean_size": 20.0}, "ωB97M-V against r²SCAN+rVV10": {"on_each_member's_sign": {"agree": 3, "disagree": 0}, "on_each_pair's_order": {"agree": 2, "disagree": 0, "too_close_to_tell": 1}, "mean_difference": 0.05, "mean_absolute_difference_as_percent_of_the_mean_size": 18.7, "mean_absolute_difference_in_changes_between_members_as_percent_of_their_mean_size": 40.0}}}]}